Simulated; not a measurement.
{"material": "F-43m GaAs(110) on R-3m RbLaO₂(10-14)", "family": "junctions of semiconductors and insulators", "design": {"substrate": "RbLaO2", "film": "GaAs", "fit": 1}, "method": "One abrupt interface between two stoichiometric slabs in vacuum, at 0 K, with the film strained to the substrate. Indices are on the axes of each space group's standard setting. Each crystal was relaxed beforehand in r²SCAN+rVV10 in VASP. The learned potential PET-MAD ranked its faces and endings, and with D3 chose the arrangement, and but for magnetic metals and some other magnets set the film's thinning and inner displacements and each slab's far face, which DFT holds as they are. r²SCAN+rVV10 in our DFT code (PAW, 480 eV, dipole correction) relaxed up to 6 Å on each side of the interface, and the same atoms of each slab alone, for up to three pairs of endings. The values are those of the pair with the highest work of separation less the cost of its two cuts, which is the potential's less what the bare slabs gain in DFT. Band edges are those of the unstrained bulk crystals in HSE06, plus any spin–orbit shift from r²SCAN in VASP, lined up by the atoms' potentials in each slab's middle, and followed to the interface along any field there.", "check_against_measurements": {"summary": "The valence offsets were compared with published measurements on 103 pairs, whatever face was measured, and the conduction offsets on 40, many of them derived from measured gaps. They were 0.91 and 0.93 eV off (root mean square). Half of the valence offsets were within 0.38 eV, but 19 missed by over 1 eV, and the worst by 3.9 eV. Sorted afterwards, those with a face that is said to be made neutral by a partly filled plane, or with a warning of a field, did no better than predicting no change, and those with a gap of over 6 eV were about 1.2 eV off. The work and the dipole are unchecked. About a fifth of the library was added after this comparison: most of its magnets, ordered alloys and semimetals, every crystal of over 24 atoms, and those with Pr, Nd or a noble gas.", "properties": {"valence offset": {"bar": "missed, with a mean error in a change of 0.92 eV, against a bar of 0.35 and 1.76 for predicting no change", "least_change_taken_as_resolved": "0.95 eV"}, "conduction offset": {"bar": "missed, with a mean error in a change of 0.70 eV, against a bar of 0.35 and 1.42 for predicting no change", "least_change_taken_as_resolved": "0.95 eV"}}}, "known_limit": "Our DFT code often warns that a k-mesh, which is shifted off Γ, lacks the crystal's symmetry. For 107 bulk crystals with that warning, the HSE06 gaps were within 0.1 eV of VASP's. Its effect on the slabs is untested.", "warnings": ["Nothing tests how far the two crystals would react in time, or whether this interface could be grown. Other faces, endings or oxygen contents can give very different values."], "substrate": {"formula": "RbLaO2", "space_group": "R-3m", "lattice_lengths_A": [3.722, 3.722, 19.47], "face": "(10-14)", "cells_in_the_ending": 1, "outer_planes_before_relaxing": "RbLaO, O at 0.5 Å, RbLaO at 2.8 Å", "on_the_relaxed_bare_face": "each element's outermost atom lies at a depth of 0.0 Å for Rb, 0.1 Å for O and 0.3 Å for La", "hse06_gap_eV": 4.75, "r2scan_rvv10_gap_without_spin_orbit_coupling_eV": 3.78, "spin_orbit_coupling_included": true, "bare_ionisation_energy_eV": 4.5, "bare_electron_affinity_eV": -0.25}, "film": {"formula": "GaAs", "space_group": "F-43m", "lattice_lengths_A": [5.65, 5.65, 5.65], "face": "(110)", "cells_in_the_ending": 1, "outer_planes_before_relaxing": "GaAs, GaAs at 2.0 Å", "on_the_relaxed_bare_face": "each element's outermost atom lies at a depth of 0.0 Å for As and 0.7 Å for Ga", "note": "The lattice lengths are the unstrained crystal's, and the bare levels the strained film's.", "hse06_gap_eV": 1.31, "r2scan_rvv10_gap_without_spin_orbit_coupling_eV": 1.02, "spin_orbit_coupling_included": true, "bare_ionisation_energy_eV": 5.13, "bare_electron_affinity_eV": 3.82}, "fit": "4 cells of GaAs(110) on 3 of RbLaO₂(10-14), with [1-10] along [20-2-1], in 86.9 Å² and 180 atoms; the film is strained by −1.2% and −2.6% in the plane and +1.0% along its normal", "values": {"valence_offset_eV": 1.41, "conduction_offset_eV": -2.03, "work_of_separation_J_per_m2": 0.58, "shortest_distance_across_A": 1.84, "interface_dipole_eV": 2.04, "alignment": "straddling (type I), with the lower conduction edge in GaAs and the higher valence edge in GaAs"}, "standard_errors": {}, "definitions": {"valence_offset_eV": "The film's valence edge less the substrate's.", "conduction_offset_eV": "The film's conduction edge less the substrate's.", "work_of_separation_J_per_m2": "The energy to part the interface into two relaxed slabs, with the film still strained.", "shortest_distance_across_A": "The shortest distance between an atom of the substrate and one of the film.", "interface_dipole_eV": "How far joining raises the film's levels against the substrate's, from where a common vacuum level puts them."}, "search": ["the learned potential PET-MAD, with D3's dispersion, relaxed 32 placings, and has a work of separation of 0.59 J/m² for this one", "RbLaO₂ ends, before relaxing and in one cell of its face, in RbLaO, O at 0.5 Å, RbLaO at 2.8 Å", "GaAs ends, before relaxing and in one cell of its face, in GaAs, GaAs at 2.0 Å"], "other_endings": [], "bonding": "shortest distance across 1.84 Å (Ga–O, the film's atom first); contacts within 1.17 times their covalent radii and 0.7 Å of both atoms' shortest: Ga–O 1.2 per nm² at 1.84 Å, As–La 3.5 per nm² at 3.19–3.64 Å, As–Rb 3.5 per nm² at 3.20–3.49 Å, Ga–Rb 1.2 per nm² at 3.97 Å", "structure": {"cell_A": [[0.0, 7.784, 0.0], [-11.167, 0.0, 0.0], [0.0, 0.0, 56.0]], "symbols": "O Rb La O O Rb La O O Rb La O O Rb La O O Rb La O O Rb La O O Rb La O O Rb La O O Rb La O O Rb La O O Rb La O O Rb La O O Rb La O O Rb La O O Rb La O O Rb La O O Rb La O O Rb La O O Rb La O O Rb La O O Rb La O Ga As Ga As Ga As Ga As Ga As Ga As Ga As Ga As Ga As Ga As Ga As Ga As Ga As Ga As Ga As Ga As Ga As Ga As Ga As Ga As Ga As Ga As Ga As Ga As Ga As Ga As Ga As Ga As Ga As Ga As Ga As Ga As Ga As Ga As Ga As Ga As Ga As Ga As Ga As Ga As Ga As Ga As Ga As Ga As Ga As Ga As Ga As Ga As", "substrate_atoms": 84, "positions_from_the_learned_potential_A": [[-5.58, 7.28, 7.18], [-3.72, 4.9, 6.98], [-3.72, 0.94, 7.3], [-5.58, 2.61, 7.48], [-3.72, 1.22, 9.62], [-5.58, 6.66, 9.91], [-5.59, 2.84, 9.85], [-7.44, 4.4, 10.13], [-5.58, 2.97, 12.34], [-3.72, 0.66, 12.58], [-3.72, 4.56, 12.58], [-5.58, 6.14, 12.81], [-3.72, 4.75, 15.03], [-5.58, 2.44, 15.26], [-5.58, 6.34, 15.26], [-7.44, 0.14, 15.5], [-5.58, 6.53, 17.71], [-3.72, 4.22, 17.95], [-3.72, 0.33, 17.95], [-5.58, 1.92, 18.19], [-3.71, 0.48, 20.38], [-5.62, 5.97, 20.62], [-5.59, 2.07, 20.64], [-7.45, 3.62, 20.91], [-5.57, 2.25, 23.0], [-7.31, 7.71, 23.64], [-7.46, 3.87, 23.3], [-5.59, 5.28, 23.27], [-1.86, 7.28, 7.18], [-11.16, 4.9, 6.98], [-0.0, 0.94, 7.3], [-1.86, 2.61, 7.48], [-11.16, 1.22, 9.62], [-1.86, 6.66, 9.91], [-1.86, 2.84, 9.85], [-3.72, 4.4, 10.13], [-1.86, 2.97, 12.34], [-0.0, 0.66, 12.58], [-0.0, 4.56, 12.58], [-1.86, 6.14, 12.81], [-0.0, 4.75, 15.03], [-1.86, 2.44, 15.26], [-1.86, 6.34, 15.26], [-3.72, 0.14, 15.5], [-1.86, 6.53, 17.71], [0.0, 4.22, 17.95], [-0.0, 0.33, 17.95], [-1.86, 1.92, 18.19], [-0.02, 0.46, 20.37], [-1.82, 5.99, 20.67], [-1.85, 2.09, 20.69], [-3.69, 3.7, 20.92], [-1.87, 2.28, 23.02], [-3.74, 0.01, 23.31], [-3.82, 3.8, 23.34], [-1.75, 5.21, 24.43], [-9.31, 7.28, 7.18], [-7.44, 4.9, 6.98], [-7.45, 0.94, 7.3], [-9.31, 2.61, 7.48], [-7.44, 1.22, 9.62], [-9.3, 6.66, 9.91], [-9.31, 2.84, 9.85], [-11.17, 4.4, 10.13], [-9.31, 2.97, 12.34], [-7.44, 0.66, 12.58], [-7.44, 4.56, 12.58], [-9.31, 6.14, 12.81], [-7.44, 4.75, 15.03], [-9.31, 2.44, 15.26], [-9.31, 6.34, 15.26], [-11.17, 0.14, 15.5], [-9.31, 6.53, 17.71], [-7.44, 4.22, 17.95], [-7.44, 0.33, 17.95], [-9.31, 1.92, 18.19], [-7.43, 0.49, 20.36], [-9.3, 5.98, 20.67], [-9.31, 2.04, 20.69], [-0.02, 3.67, 20.99], [-9.3, 2.2, 23.02], [-0.02, 7.65, 23.72], [-11.07, 3.74, 23.44], [-9.34, 5.24, 23.26], [-10.92, 7.29, 48.33], [-0.96, 5.34, 49.02], [-2.11, 5.35, 46.84], [-9.13, 7.29, 46.72], [-10.52, 7.3, 44.71], [-0.79, 5.35, 44.75], [-2.13, 5.35, 42.71], [-9.14, 7.3, 42.71], [-10.51, 7.3, 40.69], [-0.76, 5.35, 40.69], [-2.13, 5.35, 38.67], [-9.14, 7.3, 38.67], [-10.51, 7.3, 36.66], [-0.76, 5.35, 36.66], [-2.13, 5.35, 34.64], [-9.14, 7.3, 34.64], [-10.51, 7.3, 32.62], [-0.76, 5.35, 32.62], [-2.07, 5.35, 30.53], [-9.18, 7.29, 30.59], [-10.54, 7.25, 28.55], [-0.85, 5.35, 28.36], [-2.31, 5.32, 26.21], [-9.23, 7.32, 26.43], [-5.34, 7.29, 48.33], [-6.54, 5.34, 49.02], [-7.7, 5.35, 46.84], [-3.55, 7.29, 46.72], [-4.94, 7.3, 44.71], [-6.37, 5.35, 44.75], [-7.71, 5.35, 42.71], [-3.55, 7.3, 42.71], [-4.92, 7.3, 40.69], [-6.35, 5.35, 40.69], [-7.71, 5.35, 38.67], [-3.55, 7.3, 38.67], [-4.92, 7.3, 36.66], [-6.35, 5.35, 36.66], [-7.71, 5.35, 34.64], [-3.55, 7.3, 34.64], [-4.92, 7.3, 32.62], [-6.35, 5.35, 32.62], [-7.75, 5.35, 30.67], [-3.52, 7.29, 30.62], [-4.85, 7.27, 28.6], [-6.32, 5.36, 28.69], [-8.04, 5.36, 27.07], [-3.8, 7.27, 26.43], [-10.92, 3.4, 48.33], [-0.96, 1.45, 49.02], [-2.11, 1.46, 46.84], [-9.13, 3.4, 46.72], [-10.52, 3.4, 44.71], [-0.79, 1.46, 44.75], [-2.13, 1.46, 42.71], [-9.14, 3.41, 42.71], [-10.51, 3.41, 40.69], [-0.76, 1.46, 40.69], [-2.13, 1.46, 38.67], [-9.14, 3.41, 38.67], [-10.51, 3.41, 36.66], [-0.76, 1.46, 36.66], [-2.13, 1.46, 34.64], [-9.14, 3.41, 34.64], [-10.51, 3.41, 32.62], [-0.76, 1.46, 32.62], [-2.11, 1.47, 30.61], [-9.18, 3.41, 30.58], [-10.53, 3.46, 28.53], [-0.75, 1.47, 28.56], [-2.58, 1.43, 27.0], [-9.2, 3.4, 26.38], [-5.34, 3.4, 48.33], [-6.54, 1.45, 49.02], [-7.7, 1.46, 46.84], [-3.55, 3.4, 46.72], [-4.94, 3.4, 44.71], [-6.37, 1.46, 44.75], [-7.71, 1.46, 42.71], [-3.55, 3.41, 42.71], [-4.92, 3.41, 40.69], [-6.35, 1.46, 40.69], [-7.71, 1.46, 38.67], [-3.55, 3.41, 38.67], [-4.92, 3.41, 36.66], [-6.35, 1.46, 36.66], [-7.71, 1.46, 34.64], [-3.55, 3.41, 34.64], [-4.92, 3.41, 32.62], [-6.35, 1.46, 32.62], [-7.76, 1.46, 30.66], [-3.52, 3.42, 30.61], [-4.88, 3.42, 28.61], [-6.28, 1.46, 28.72], [-8.02, 1.46, 27.13], [-3.81, 3.37, 26.45]], "relaxed_positions_A": [[-5.58, 7.28, 7.18], [-3.72, 4.9, 6.98], [-3.72, 0.94, 7.3], [-5.58, 2.61, 7.48], [-3.72, 1.22, 9.62], [-5.58, 6.66, 9.91], [-5.59, 2.84, 9.85], [-7.44, 4.4, 10.13], [-5.58, 2.97, 12.34], [-3.72, 0.66, 12.58], [-3.72, 4.56, 12.58], [-5.58, 6.14, 12.81], [-3.72, 4.75, 15.03], [-5.58, 2.44, 15.26], [-5.58, 6.34, 15.26], [-7.44, 0.14, 15.5], [-5.58, 6.53, 17.71], [-3.72, 4.22, 17.95], [-3.72, 0.33, 17.95], [-5.58, 1.92, 18.19], [-3.72, 0.51, 20.4], [-5.62, 5.98, 20.59], [-5.59, 2.09, 20.63], [-7.45, 3.66, 20.92], [-5.55, 2.29, 23.01], [-7.37, 7.76, 23.55], [-7.45, 3.91, 23.27], [-5.57, 5.33, 23.26], [-1.86, 7.28, 7.18], [-11.16, 4.9, 6.98], [-0.0, 0.94, 7.3], [-1.86, 2.61, 7.48], [-11.16, 1.22, 9.62], [-1.86, 6.66, 9.91], [-1.86, 2.84, 9.85], [-3.72, 4.4, 10.13], [-1.86, 2.97, 12.34], [0.0, 0.66, 12.58], [0.0, 4.56, 12.58], [-1.86, 6.14, 12.81], [0.0, 4.75, 15.03], [-1.86, 2.44, 15.26], [-1.86, 6.34, 15.26], [-3.72, 0.14, 15.5], [-1.86, 6.53, 17.71], [0.0, 4.22, 17.95], [0.0, 0.33, 17.95], [-1.86, 1.92, 18.19], [-0.02, 0.49, 20.4], [-1.83, 6.02, 20.62], [-1.85, 2.1, 20.69], [-3.69, 3.73, 20.95], [-1.87, 2.3, 23.05], [-3.78, 0.01, 23.3], [-3.81, 3.82, 23.33], [-1.72, 5.24, 24.49], [-9.31, 7.28, 7.18], [-7.44, 4.9, 6.98], [-7.45, 0.94, 7.3], [-9.31, 2.61, 7.48], [-7.44, 1.22, 9.62], [-9.3, 6.66, 9.91], [-9.31, 2.84, 9.85], [-11.17, 4.4, 10.13], [-9.31, 2.97, 12.34], [-7.44, 0.66, 12.58], [-7.44, 4.56, 12.58], [-9.31, 6.14, 12.81], [-7.44, 4.75, 15.03], [-9.31, 2.44, 15.26], [-9.31, 6.34, 15.26], [-11.17, 0.14, 15.5], [-9.31, 6.53, 17.71], [-7.44, 4.22, 17.95], [-7.44, 0.33, 17.95], [-9.31, 1.92, 18.19], [-7.43, 0.53, 20.4], [-9.31, 5.98, 20.64], [-9.31, 2.05, 20.68], [-0.02, 3.71, 21.02], [-9.31, 2.24, 23.04], [0.01, 7.71, 23.67], [-11.07, 3.78, 23.42], [-9.33, 5.31, 23.27], [-10.92, 7.29, 48.37], [-0.96, 5.35, 49.07], [-2.11, 5.35, 46.88], [-9.13, 7.3, 46.76], [-10.52, 7.3, 44.75], [-0.78, 5.36, 44.79], [-2.13, 5.36, 42.75], [-9.13, 7.3, 42.75], [-10.5, 7.3, 40.74], [-0.76, 5.36, 40.74], [-2.13, 5.36, 38.72], [-9.13, 7.3, 38.72], [-10.5, 7.3, 36.7], [-0.76, 5.36, 36.7], [-2.13, 5.36, 34.68], [-9.13, 7.3, 34.68], [-10.5, 7.3, 32.67], [-0.76, 5.36, 32.67], [-2.07, 5.35, 30.57], [-9.18, 7.3, 30.63], [-10.54, 7.25, 28.57], [-0.86, 5.36, 28.4], [-2.31, 5.33, 26.24], [-9.24, 7.33, 26.45], [-5.33, 7.29, 48.37], [-6.54, 5.35, 49.07], [-7.69, 5.35, 46.88], [-3.55, 7.3, 46.76], [-4.93, 7.3, 44.75], [-6.37, 5.36, 44.79], [-7.71, 5.36, 42.75], [-3.55, 7.3, 42.75], [-4.92, 7.3, 40.74], [-6.34, 5.36, 40.74], [-7.71, 5.36, 38.72], [-3.55, 7.3, 38.72], [-4.92, 7.3, 36.7], [-6.34, 5.36, 36.7], [-7.71, 5.36, 34.68], [-3.55, 7.3, 34.68], [-4.92, 7.3, 32.67], [-6.34, 5.36, 32.67], [-7.75, 5.35, 30.7], [-3.52, 7.29, 30.66], [-4.86, 7.29, 28.62], [-6.32, 5.36, 28.72], [-8.06, 5.36, 27.1], [-3.8, 7.27, 26.46], [-10.92, 3.4, 48.37], [-0.96, 1.46, 49.07], [-2.11, 1.46, 46.88], [-9.13, 3.41, 46.76], [-10.52, 3.41, 44.75], [-0.78, 1.46, 44.79], [-2.13, 1.46, 42.75], [-9.13, 3.41, 42.75], [-10.5, 3.41, 40.74], [-0.76, 1.46, 40.74], [-2.13, 1.46, 38.72], [-9.13, 3.41, 38.72], [-10.5, 3.41, 36.7], [-0.76, 1.46, 36.7], [-2.13, 1.46, 34.68], [-9.13, 3.41, 34.68], [-10.5, 3.41, 32.67], [-0.76, 1.46, 32.67], [-2.11, 1.47, 30.65], [-9.18, 3.41, 30.62], [-10.53, 3.47, 28.55], [-0.75, 1.47, 28.6], [-2.58, 1.44, 27.02], [-9.24, 3.4, 26.4], [-5.33, 3.4, 48.37], [-6.54, 1.46, 49.07], [-7.69, 1.46, 46.88], [-3.55, 3.41, 46.76], [-4.93, 3.41, 44.75], [-6.37, 1.46, 44.79], [-7.71, 1.46, 42.75], [-3.55, 3.41, 42.75], [-4.92, 3.41, 40.74], [-6.34, 1.46, 40.74], [-7.71, 1.46, 38.72], [-3.55, 3.41, 38.72], [-4.92, 3.41, 36.7], [-6.34, 1.46, 36.7], [-7.71, 1.46, 34.68], [-3.55, 3.41, 34.68], [-4.92, 3.41, 32.67], [-6.34, 1.46, 32.67], [-7.75, 1.46, 30.69], [-3.53, 3.42, 30.66], [-4.88, 3.43, 28.63], [-6.29, 1.46, 28.75], [-8.05, 1.47, 27.16], [-3.8, 3.39, 26.49]], "largest_force_eV_per_A": 0.051}, "run_times": ["structure search with the learned potential PET-MAD and D3 (180 atoms): 215 s on 16 vCPUs (Intel Xeon).", "r²SCAN+rVV10 potentials and edges of a bulk crystal in our DFT code, 2 runs (2 to 4 atoms): 8 to 9 s each on 16 vCPUs (AMD EPYC, Intel Xeon).", "HSE06 band edges of a bulk crystal in our DFT code, 2 runs (2 to 4 atoms): 8 to 11 s each on 16 vCPUs (AMD EPYC, Intel Xeon).", "r²SCAN+rVV10 relaxation of a slab in our DFT code, 3 runs (84 to 180 atoms): 43 to 1,759 s each on 16 vCPUs (AMD EPYC).", "r²SCAN+rVV10 single point of a slab in our DFT code, 3 runs (84 to 180 atoms): 72 to 561 s each on 16 vCPUs (AMD EPYC, Intel Xeon)."]}